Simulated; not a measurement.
{"material": "Pm-3m TbZn(110) on I-42d ZnSnAs₂(110)", "family": "metals on semiconductors and insulators", "design": {"substrate": "ZnSnAs2", "film": "TbZn", "fit": 1}, "method": "One abrupt interface between two stoichiometric slabs in vacuum, at 0 K, with the film strained to the substrate. Indices are on the axes of each space group's standard setting. Each crystal was relaxed beforehand in r²SCAN+rVV10 in VASP. The learned potential PET-MAD ranked its faces and endings, and with D3 chose the arrangement, and but for magnetic metals and some other magnets set the film's thinning and inner displacements and each slab's far face, which DFT holds as they are. r²SCAN+rVV10 in our DFT code (PAW, 480 eV, dipole correction) relaxed up to 6 Å on each side of the interface, and the same atoms of each slab alone, for up to three pairs of endings. The values are those of the pair with the highest work of separation less the cost of its two cuts, which is the potential's less what the bare slabs gain in DFT. Band edges are those of the unstrained bulk crystals in HSE06, plus any spin–orbit shift from r²SCAN in VASP, lined up by the atoms' potentials in each slab's middle, and followed to the interface along any field there.", "check_against_measurements": {"summary": "The barriers were compared with published measurements on 249 pairs, whatever face was measured and with a pair's two barriers related by its measured gap, and were 0.45 eV off for electrons and 0.53 for holes (root mean square), with the largest misses on wide gaps. Their differences between two substrates under one metal beat predicting none, though for electrons only narrowly without the gaps of over 5 eV, but those between two metals on one substrate didn't: they were 0.44 eV off against 0.38, though 70% of those measured at 0.2 eV or more had the right sign. The works were compared with those of 62 pairs, mostly from liquid drops on ceramics or glass and then raised by 28% (the median by which the solid metals' calculated surface energies exceed their liquids' measured surface tensions), and were 0.76 J/m² too high on average, most of all on nitrides, SiC and diamond, and their differences were worse than predicting none (1.04 against 0.54 J/m²). The dipole is unchecked. Where two metals' barriers were calculated to differ by 0.65 eV or more, the measured difference was typically a third of that, so a ranking of metals is the calculation's, and may not hold in real contacts. The 25 electron barriers that were calculated at 0.6 eV or less, with 1.5 eV or more for holes, were 0.5 eV too low on average. About a fifth of the library was added after this comparison: most of its magnets, ordered alloys and semimetals, every crystal of over 24 atoms, and those with Pr, Nd or a noble gas. Eleven electron barriers with those metals, seven of them Cr's, were then 0.77 eV off, or 0.43 without Cr on BN, which was 2.2 eV too low. Three more were stopped unfinished.", "properties": {"electron barrier": {"bar": "missed, with an error in a change of substrate of 0.63 eV, against a bar of 0.40 and 1.31 for predicting no change", "least_change_taken_as_resolved": "0.65 eV"}, "hole barrier": {"bar": "missed, with an error in a change of substrate of 0.80 eV, against a bar of 0.40 and 1.71 for predicting no change", "least_change_taken_as_resolved": "0.8 eV"}}, "failed": {"a barrier's change between two metals on one substrate": "an error of 0.44 eV, against a bar of 0.40 and 0.38 for predicting no change", "work of separation": "an error in a change of 1.04 J/m², against a bar of 0.45 and 0.54 for predicting no change"}}, "known_limit": "Against measurements of liquid metals on crystals with a gap, this method's works of separation did worse than predicting no change. They are those of ideal, clean faces, and can be many times the measured ones, above all on diamond, SiC and nitrides. Where our DFT code holds a lanthanide's 4f shell in the core, it uses pslibrary's PAW files with an added f projector. That projector was set by agreement with VASP, so a repeat in VASP isn't wholly independent. Our DFT code often warns that a k-mesh, which is shifted off Γ, lacks the crystal's symmetry. For 107 bulk crystals with that warning, the HSE06 gaps were within 0.1 eV of VASP's. Its effect on the slabs is untested.", "warnings": ["The 4f electrons of Tb are held in the core, as for a trivalent atom, by pslibrary's PAW files with an added f projector that was set by agreement with VASP.", "Nothing tests how far the two crystals would react in time, or whether this interface could be grown. Other faces, endings or oxygen contents can give very different values."], "caution": "Some of these results are doubtful; see the notes after them.", "substrate": {"formula": "ZnSnAs2", "space_group": "I-42d", "lattice_lengths_A": [5.851, 5.851, 11.709], "face": "(110)", "cells_in_the_ending": 1, "outer_planes_before_relaxing": "ZnSnAs₂, ZnSnAs₂ at 2.2 Å", "on_the_relaxed_bare_face": "each element's outermost atom lies at a depth of 0.0 Å for As, 0.7 Å for Sn and 0.8 Å for Zn", "hse06_gap_eV": 0.64, "r2scan_rvv10_gap_without_spin_orbit_coupling_eV": 0.35, "spin_orbit_coupling_included": true, "bare_ionisation_energy_eV": 5.12, "bare_electron_affinity_eV": 4.48}, "film": {"formula": "TbZn", "space_group": "Pm-3m", "lattice_lengths_A": [3.546, 3.546, 3.546], "face": "(110)", "cells_in_the_ending": 1, "outer_planes_before_relaxing": "TbZn, TbZn at 2.5 Å", "on_the_relaxed_bare_face": "each element's outermost atom lies at a depth of 0.0 Å for Tb and 0.4 Å for Zn", "note": "The lattice lengths are the unstrained crystal's, and the bare levels the strained film's.", "bare_work_function_eV": 3.45}, "fit": "6 cells of TbZn(110) on 2 of ZnSnAs₂(110), with [1-12] along [1-10], in 96.9 Å² and 148 atoms; the film is strained by −4.7% and −4.8% in the plane and +3.3% along its normal", "values": {"electron_barrier_eV": 0.04, "hole_barrier_eV": 0.6, "work_of_separation_J_per_m2": 2.16, "shortest_distance_across_A": 2.5, "interface_dipole_eV": -1.07}, "standard_errors": {"electron_barrier_eV": 0.2, "hole_barrier_eV": 0.2, "interface_dipole_eV": 0.2}, "definitions": {"electron_barrier_eV": "The substrate's conduction edge less the Fermi level.", "hole_barrier_eV": "The Fermi level less the substrate's valence edge.", "work_of_separation_J_per_m2": "The energy to part the interface into two relaxed slabs, with the film still strained.", "shortest_distance_across_A": "The shortest distance between an atom of the substrate and one of the film.", "interface_dipole_eV": "How far joining raises the film's levels against the substrate's, from where a common vacuum level puts them.", "standard_errors": "Rough allowances for tied endings, a field in a slab, charge in r²SCAN's bands or a semimetal's gap on the k-mesh. They aren't statistical, and leave out the method's own error."}, "search": ["the learned potential PET-MAD, with D3's dispersion, relaxed 32 placings, and has a work of separation of 2.20 J/m² for this one", "ZnSnAs₂ ends, before relaxing and in one cell of its face, in ZnSnAs₂, ZnSnAs₂ at 2.2 Å", "TbZn ends, before relaxing and in one cell of its face, in TbZn, TbZn at 2.5 Å", "the potential has no spin, and was given Y in place of Tb"], "other_endings": [], "bonding": "shortest distance across 2.50 Å (Zn–As, the film's atom first); contacts within 1.17 times their covalent radii and 0.7 Å of both atoms' shortest: Zn–As 2.1 per nm² at 2.50–2.52 Å, Zn–Zn 2.1 per nm² at 2.57–2.60 Å, Zn–Sn 2.1 per nm² at 2.65–2.81 Å, Tb–As 10.3 per nm² at 2.77–3.53 Å, Tb–Zn 5.2 per nm² at 2.90–3.26 Å, Tb–Sn 4.1 per nm² at 3.11–3.27 Å", "structure": {"cell_A": [[4.775, 6.757, 0.0], [-9.562, 6.757, 0.0], [0.0, 0.0, 48.0]], "symbols": "As Zn Sn As As Zn Sn As As Zn Sn As As Zn Sn As As Zn Sn As As Zn Sn As As Zn Sn As As Zn Sn As As Zn Sn As As Zn Sn As As Zn Sn As As Zn Sn As As Zn Sn As As Zn Sn As As Zn Sn As As Zn Sn As As Zn Sn As As Zn Sn As As Zn Sn As As Zn Sn As As Zn Sn As As Zn Sn As Tb Zn Tb Zn Tb Zn Tb Zn Tb Zn Tb Zn Tb Zn Tb Zn Tb Zn Tb Zn Tb Zn Tb Zn Tb Zn Tb Zn Tb Zn Tb Zn Tb Zn Tb Zn Tb Zn Tb Zn Tb Zn Tb Zn Tb Zn Tb Zn Tb Zn Tb Zn Tb Zn Tb Zn Tb Zn Tb Zn", "substrate_atoms": 88, "positions_from_the_learned_potential_A": [[-4.71, 10.83, 7.16], [-6.89, 9.85, 7.83], [-9.19, 6.59, 7.79], [-6.96, 7.55, 7.11], [1.25, 4.32, 9.34], [-6.06, 6.8, 9.29], [-3.58, 10.11, 9.41], [-3.69, 7.49, 9.55], [-7.22, 7.52, 11.38], [-4.78, 13.5, 11.52], [-7.17, 10.14, 11.5], [-4.71, 11.05, 11.6], [-3.53, 7.68, 13.46], [-1.2, 3.38, 13.56], [-5.98, 6.76, 13.56], [1.14, 4.14, 13.66], [-4.84, 10.9, 15.53], [2.39, 3.38, 15.63], [-0.0, 0.0, 15.63], [-7.12, 7.68, 15.73], [1.25, 4.3, 17.6], [-5.98, 6.76, 17.7], [-1.2, 3.38, 17.7], [-3.65, 7.52, 17.8], [-7.23, 7.52, 19.67], [-0.0, 0.0, 19.77], [2.39, 3.38, 19.77], [-4.73, 11.06, 19.86], [-3.53, 7.68, 21.74], [-3.59, 10.14, 21.84], [-5.98, 6.76, 21.84], [1.14, 4.14, 21.93], [-4.84, 10.89, 23.85], [2.39, 3.39, 23.92], [4.74, 6.74, 23.93], [-7.17, 7.7, 23.95], [1.22, 4.35, 25.87], [1.15, 6.77, 26.1], [-1.2, 3.39, 25.8], [-3.62, 7.54, 25.98], [-6.85, 7.9, 27.69], [0.37, 0.75, 28.21], [1.15, 3.35, 28.32], [-4.14, 10.73, 28.5], [-2.31, 4.08, 7.16], [0.28, 9.85, 7.83], [-2.02, 6.59, 7.79], [0.21, 7.55, 7.11], [-5.92, 4.32, 9.34], [1.11, 6.8, 9.29], [-1.18, 3.35, 9.41], [3.48, 7.49, 9.55], [-0.05, 7.52, 11.38], [-2.39, 6.75, 11.52], [-4.77, 3.39, 11.5], [-2.32, 4.29, 11.6], [-1.14, 0.92, 13.46], [-3.59, 10.14, 13.56], [1.19, 6.76, 13.56], [-1.26, 10.9, 13.66], [-2.45, 4.14, 15.53], [-4.78, 3.38, 15.63], [-2.39, 6.76, 15.63], [0.05, 7.68, 15.73], [-5.92, 4.3, 17.6], [1.19, 6.76, 17.7], [-3.59, 10.14, 17.7], [3.52, 7.52, 17.8], [-0.06, 7.52, 19.67], [-2.39, 6.76, 19.77], [-4.78, 3.38, 19.77], [-2.34, 4.3, 19.86], [-1.14, 0.92, 21.74], [-1.2, 3.38, 21.84], [1.19, 6.76, 21.84], [-1.26, 10.9, 21.93], [-2.51, 4.14, 23.71], [-0.02, 10.12, 23.86], [-2.33, 6.75, 23.87], [0.1, 7.69, 24.06], [-5.88, 4.3, 25.84], [-5.92, 6.75, 25.76], [-3.54, 10.15, 26.02], [3.55, 7.51, 26.21], [0.27, 7.44, 28.39], [-3.13, 6.81, 28.22], [-4.72, 3.38, 28.05], [-2.32, 4.35, 27.95], [-6.28, 9.06, 40.89], [-3.89, 10.75, 40.57], [-3.89, 9.06, 38.12], [-6.28, 10.75, 38.37], [-6.28, 9.07, 35.6], [-3.9, 10.76, 35.6], [-4.02, 9.01, 33.06], [-6.24, 11.0, 32.33], [-5.91, 9.06, 30.03], [-3.97, 11.11, 30.96], [-1.5, 5.68, 40.89], [0.89, 7.37, 40.57], [0.89, 5.68, 38.12], [-1.5, 7.37, 38.37], [-1.5, 5.69, 35.6], [0.89, 7.38, 35.6], [0.94, 5.72, 33.14], [-1.51, 7.41, 32.76], [-1.35, 5.68, 30.3], [1.02, 7.35, 30.79], [3.28, 5.68, 40.89], [-8.67, 7.37, 40.57], [-3.89, 12.44, 38.12], [3.28, 7.37, 38.37], [3.28, 5.69, 35.6], [-8.67, 7.38, 35.6], [-3.93, 12.5, 33.24], [3.31, 7.39, 32.42], [3.14, 5.72, 29.32], [-8.92, 7.14, 30.73], [-1.5, 9.06, 40.89], [-3.89, 3.99, 40.57], [0.89, 9.06, 38.12], [-1.5, 10.75, 38.37], [-1.5, 9.07, 35.6], [-3.89, 4.0, 35.6], [0.85, 9.12, 33.04], [-1.6, 10.87, 32.48], [-1.93, 9.01, 30.14], [-4.29, 4.23, 30.71], [-1.5, 2.3, 40.89], [0.89, 3.99, 40.57], [0.89, 2.3, 38.12], [-1.5, 4.0, 38.37], [-1.5, 2.31, 35.6], [0.89, 4.0, 35.6], [1.08, 2.26, 33.03], [-1.41, 3.89, 32.82], [-1.5, 2.39, 29.98], [1.14, 4.12, 30.82], [-6.28, 5.68, 40.89], [-3.89, 7.37, 40.57], [-3.89, 5.68, 38.12], [-6.28, 7.37, 38.37], [-6.28, 5.69, 35.6], [-3.89, 7.38, 35.6], [-3.88, 5.66, 33.14], [-6.32, 7.01, 32.16], [-6.69, 5.65, 29.3], [-4.0, 6.91, 30.61]], "relaxed_positions_A": [[-4.71, 10.83, 7.16], [-6.89, 9.85, 7.83], [-9.19, 6.59, 7.79], [-6.96, 7.55, 7.11], [1.25, 4.32, 9.34], [-6.06, 6.8, 9.29], [-3.58, 10.11, 9.41], [-3.69, 7.49, 9.55], [-7.22, 7.52, 11.38], [-4.78, 13.5, 11.52], [-7.17, 10.14, 11.5], [-4.71, 11.05, 11.6], [-3.53, 7.68, 13.46], [-1.2, 3.38, 13.56], [-5.98, 6.76, 13.56], [1.14, 4.14, 13.66], [-4.84, 10.9, 15.53], [2.39, 3.38, 15.63], [0.0, 0.0, 15.63], [-7.12, 7.68, 15.73], [1.25, 4.3, 17.6], [-5.98, 6.76, 17.7], [-1.2, 3.38, 17.7], [-3.65, 7.52, 17.8], [-7.23, 7.52, 19.67], [0.0, 0.0, 19.77], [2.39, 3.38, 19.77], [-4.73, 11.06, 19.86], [-3.53, 7.68, 21.74], [-3.59, 10.14, 21.84], [-5.98, 6.76, 21.84], [1.14, 4.14, 21.93], [-4.84, 10.88, 23.84], [2.39, 3.39, 23.93], [4.72, 6.73, 23.95], [-7.19, 7.7, 23.94], [1.21, 4.37, 25.85], [1.14, 6.8, 26.12], [-1.2, 3.37, 25.81], [-3.62, 7.5, 25.96], [-6.77, 7.96, 27.73], [0.42, 0.83, 28.23], [1.22, 3.39, 28.29], [-4.11, 10.64, 28.52], [-2.31, 4.08, 7.16], [0.28, 9.85, 7.83], [-2.02, 6.59, 7.79], [0.21, 7.55, 7.11], [-5.92, 4.32, 9.34], [1.11, 6.8, 9.29], [-1.18, 3.35, 9.41], [3.48, 7.49, 9.55], [-0.05, 7.52, 11.38], [-2.39, 6.75, 11.52], [-4.77, 3.39, 11.5], [-2.32, 4.29, 11.6], [-1.14, 0.92, 13.46], [-3.59, 10.14, 13.56], [1.19, 6.76, 13.56], [-1.26, 10.9, 13.66], [-2.45, 4.14, 15.53], [-4.78, 3.38, 15.63], [-2.39, 6.76, 15.63], [0.05, 7.68, 15.73], [-5.92, 4.3, 17.6], [1.19, 6.76, 17.7], [-3.59, 10.14, 17.7], [3.52, 7.52, 17.8], [-0.06, 7.52, 19.67], [-2.39, 6.76, 19.77], [-4.78, 3.38, 19.77], [-2.34, 4.3, 19.86], [-1.14, 0.92, 21.74], [-1.2, 3.38, 21.84], [1.19, 6.76, 21.84], [-1.26, 10.9, 21.93], [-2.51, 4.13, 23.71], [-0.04, 10.14, 23.88], [-2.31, 6.73, 23.86], [0.11, 7.7, 24.05], [-5.88, 4.32, 25.86], [-5.94, 6.77, 25.77], [-3.54, 10.11, 26.0], [3.58, 7.48, 26.24], [0.22, 7.44, 28.39], [-3.02, 6.85, 28.2], [-4.72, 3.37, 28.07], [-2.31, 4.34, 27.96], [-6.3, 9.06, 40.92], [-3.91, 10.75, 40.6], [-3.91, 9.06, 38.14], [-6.3, 10.76, 38.39], [-6.3, 9.07, 35.63], [-3.91, 10.76, 35.63], [-4.02, 9.01, 33.09], [-6.26, 10.99, 32.37], [-5.96, 9.07, 30.15], [-3.98, 11.12, 30.97], [-1.52, 5.68, 40.92], [0.87, 7.37, 40.6], [0.87, 5.68, 38.14], [-1.52, 7.38, 38.39], [-1.52, 5.69, 35.63], [0.87, 7.38, 35.63], [0.9, 5.71, 33.17], [-1.54, 7.35, 32.77], [-1.39, 5.68, 30.34], [1.08, 7.22, 30.75], [3.26, 5.68, 40.92], [-8.69, 7.37, 40.6], [-3.91, 12.44, 38.14], [3.26, 7.38, 38.39], [3.26, 5.69, 35.63], [-8.69, 7.38, 35.63], [-3.97, 12.51, 33.23], [3.27, 7.35, 32.41], [3.23, 5.74, 29.29], [-8.89, 7.1, 30.74], [-1.52, 9.06, 40.92], [-3.91, 3.99, 40.6], [0.87, 9.06, 38.14], [-1.52, 10.76, 38.39], [-1.52, 9.07, 35.63], [-3.91, 4.0, 35.63], [0.8, 9.12, 33.02], [-1.63, 10.92, 32.45], [-1.9, 9.0, 30.21], [-4.29, 4.28, 30.69], [-1.52, 2.31, 40.92], [0.87, 3.99, 40.6], [0.88, 2.31, 38.14], [-1.51, 4.0, 38.39], [-1.52, 2.31, 35.63], [0.87, 4.0, 35.63], [1.03, 2.28, 33.03], [-1.44, 3.94, 32.93], [-1.45, 2.43, 30.1], [1.18, 4.26, 30.8], [-6.3, 5.68, 40.92], [-3.91, 7.37, 40.6], [-3.91, 5.68, 38.14], [-6.3, 7.38, 38.39], [-6.3, 5.69, 35.63], [-3.91, 7.38, 35.63], [-3.91, 5.64, 33.13], [-6.33, 7.02, 32.22], [-6.73, 5.65, 29.27], [-4.02, 6.93, 30.61]], "largest_force_eV_per_A": 0.027}, "notes_on_the_results": {"warnings": ["The Fermi level has reached r²SCAN's own conduction band, whose carriers hold it back, so the barriers are less sure. The edges are read just behind the relaxed atoms.", "The joined cell has rearranged, moving an atom of Tb in TbZn by 1.2 Å, and another search could end elsewhere.", "The crystals have begun to react or mix, and the values include that. These atoms have lost at least half of their shortest bonds to their own crystal, and are bonded to the other: 1 As of ZnSnAs₂ (from Sn to Zn)."]}, "run_times": ["structure search with the learned potential PET-MAD and D3 (148 atoms): 305 s on 16 vCPUs (AMD EPYC).", "r²SCAN+rVV10 potentials and edges of a bulk crystal in our DFT code (8 atoms): 6 s on 16 vCPUs (AMD EPYC).", "HSE06 band edges of a bulk crystal in our DFT code (8 atoms): 9 s on 16 vCPUs (AMD EPYC).", "r²SCAN+rVV10 relaxation of a slab in our DFT code, 3 runs (60 to 148 atoms): 77 to 526 s each on 16 vCPUs (Intel Xeon).", "r²SCAN+rVV10 single point of a slab in our DFT code (148 atoms): 283 s on 60 vCPUs (AMD EPYC).", "r²SCAN+rVV10 single point of a slab in our DFT code, 2 runs (60 to 88 atoms): 155 to 213 s each on 16 vCPUs (Intel Xeon)."]}